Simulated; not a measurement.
{"material": "amorphous Si₆₃Al₂₈La₉ oxide", "family": "silicate, aluminate and oxynitride glasses", "design": {"Al": 28, "Mg": 0, "Sr": 0, "La": 9, "Y": 0, "Sc": 0, "Ta": 0, "Ti": 0, "nitrogen": 0}, "nominal_atomic_percent": {"Si": 22.38, "Al": 9.95, "La": 3.2, "O": 64.48}, "method": "One small cell of this glass, which a learned potential quenched from the melt. r²SCAN in the DFT code relaxed the atoms without spin, in a cell whose volume the potential had set, and HSE06 was run on the result. A gap lies between a cell's highest filled and lowest empty levels at Γ, so tail and defect states count. The formation energy is from the elements' crystals and O₂ and N₂ molecules, with no correction. The quench is many orders of magnitude faster than any real melt's, and the glass has no hydrogen or pores, so a deposited film may be denser or lighter. This composition may crystallise or unmix when it is really melted.", "check_against_measurements": "None of these values has been checked against measurements.", "atoms_in_the_cell": {"Al": 8, "La": 2, "O": 51, "Si": 18}, "shows_crystalline_order": false, "formation_energy_ev_per_atom": -3.026, "r2scan_gap_ev": 4.722, "hse06_gap_ev": 6.146, "relaxation": {"converged": true, "steps": 6, "energy_change_ev": -0.081, "largest_force_left_ev_per_angstrom": 0.043}, "structure_from_the_learned_potential": {"cubic_cell_side_angstrom": 10.441, "positions_angstrom": {"Al": [[5.727, 9.803, 9.759], [4.811, 8.951, 6.97], [9.858, 8.677, 6.794], [3.989, 3.501, 7.87], [2.373, 9.449, 6.086], [6.512, 8.913, 2.099], [7.089, 4.341, 8.647], [5.939, 5.229, 0.94]], "La": [[9.373, 5.675, 2.446], [7.787, 7.515, 9.203]], "O": [[2.687, 7.657, 1.923], [5.714, 3.197, 8.311], [8.061, 2.886, 8.685], [7.67, 0.631, 4.586], [9.74, 3.499, 3.969], [6.133, 7.742, 3.279], [9.627, 10.15, 0.332], [0.48, 9.034, 2.374], [9.21, 7.567, 0.933], [8.656, 7.48, 6.652], [2.689, 5.14, 0.946], [3.173, 3.433, 9.406], [9.839, 8.761, 8.569], [2.24, 8.624, 4.272], [5.45, 1.923, 4.991], [3.127, 8.957, 7.717], [3.034, 1.711, 4.15], [6.218, 0.163, 2.425], [7.115, 5.347, 10.071], [5.038, 5.548, 4.484], [4.998, 3.813, 0.851], [7.266, 5.57, 7.432], [1.528, 0.463, 6.275], [1.532, 9.601, 9.804], [6.814, 1.074, 7.066], [9.987, 3.765, 1.494], [4.729, 7.486, 6.114], [6.656, 8.758, 0.386], [6.841, 5.379, 2.449], [2.597, 6.173, 5.269], [8.595, 1.678, 2.381], [2.716, 10.376, 2.315], [0.769, 1.648, 2.767], [9.474, 4.95, 6.143], [6.006, 8.942, 8.218], [2.805, 7.316, 9.788], [4.061, 9.668, 10.089], [7.637, 6.053, 4.703], [6.412, 0.92, 9.655], [2.863, 2.512, 1.526], [0.299, 6.67, 3.974], [9.505, 10.272, 6.297], [10.255, 2.441, 6.358], [3.552, 2.246, 6.766], [4.074, 10.218, 5.811], [4.145, 5.011, 7.018], [8.359, 9.449, 2.562], [0.056, 0.893, 8.484], [1.002, 8.104, 6.224], [4.879, 6.606, 0.844], [7.751, 3.066, 5.598]], "Si": [[6.798, 1.9, 8.478], [6.301, 6.226, 3.75], [2.892, 8.887, 9.358], [9.33, 3.447, 5.546], [8.232, 6.005, 6.213], [6.921, 1.668, 5.561], [9.577, 9.026, 1.51], [0.043, 10.019, 9.399], [3.283, 6.652, 0.769], [0.11, 0.933, 6.833], [1.461, 7.212, 4.882], [2.395, 1.503, 2.678], [3.965, 1.445, 5.459], [2.068, 8.954, 2.627], [3.426, 3.687, 0.531], [7.672, 0.522, 2.982], [9.929, 2.596, 2.572], [4.148, 6.029, 5.796]]}}, "structure_relaxed_by_dft": {"cubic_cell_side_angstrom": 10.441, "positions_angstrom": {"Al": [[5.72, 9.831, 9.756], [4.832, 8.936, 6.958], [9.841, 8.669, 6.8], [3.983, 3.504, 7.879], [2.37, 9.46, 6.105], [6.513, 8.921, 2.093], [7.1, 4.33, 8.67], [5.938, 5.215, 0.948]], "La": [[9.393, 5.657, 2.447], [7.755, 7.504, 9.188]], "O": [[2.719, 7.665, 1.941], [5.716, 3.218, 8.33], [8.076, 2.887, 8.686], [7.704, 0.666, 4.577], [9.717, 3.484, 3.959], [6.132, 7.745, 3.27], [9.637, 10.143, 0.337], [0.495, 9.014, 2.351], [9.186, 7.556, 0.944], [8.658, 7.456, 6.661], [2.682, 5.149, 0.955], [3.144, 3.452, 9.403], [9.781, 8.78, 8.57], [2.212, 8.635, 4.295], [5.455, 1.904, 4.964], [3.151, 8.913, 7.7], [3.029, 1.72, 4.159], [6.225, 0.173, 2.439], [7.121, 5.361, 10.082], [5.019, 5.536, 4.453], [4.983, 3.811, 0.836], [7.282, 5.566, 7.453], [1.54, 0.469, 6.332], [1.516, 9.588, 9.737], [6.814, 1.095, 7.064], [10.041, 3.76, 1.5], [4.811, 7.468, 6.099], [6.649, 8.775, 0.377], [6.859, 5.373, 2.449], [2.612, 6.202, 5.277], [8.603, 1.682, 2.345], [2.728, 10.376, 2.326], [0.766, 1.618, 2.802], [9.465, 4.944, 6.117], [6.018, 8.96, 8.218], [2.813, 7.311, 9.799], [4.05, 9.674, 10.072], [7.607, 6.073, 4.717], [6.409, 0.945, 9.65], [2.838, 2.519, 1.528], [0.279, 6.68, 4.019], [9.519, 10.261, 6.279], [10.244, 2.43, 6.332], [3.592, 2.233, 6.772], [4.072, 10.207, 5.799], [4.149, 5.009, 7.005], [8.362, 9.457, 2.55], [0.003, 0.905, 8.479], [1.005, 8.101, 6.261], [4.884, 6.6, 0.856], [7.737, 3.078, 5.606]], "Si": [[6.798, 1.922, 8.479], [6.292, 6.217, 3.736], [2.897, 8.868, 9.343], [9.317, 3.44, 5.534], [8.221, 5.987, 6.208], [6.92, 1.678, 5.56], [9.577, 9.016, 1.504], [0.018, 10.024, 9.388], [3.288, 6.648, 0.776], [0.098, 0.934, 6.838], [1.444, 7.217, 4.915], [2.393, 1.503, 2.684], [3.974, 1.443, 5.454], [2.076, 8.952, 2.646], [3.407, 3.694, 0.529], [7.688, 0.531, 2.977], [9.942, 2.588, 2.567], [4.166, 6.022, 5.783]]}}, "run_times": ["a learned potential's quench at 7 K/ps in LAMMPS, 4 melts to a run, 4 runs (397 to 402 atoms): 3,815 to 3,900 s each on 4 vCPUs (AMD EPYC).", "a learned potential's quench of 6 small cells in LAMMPS (79 atoms): 196 s on 4 vCPUs (AMD EPYC).", "r²SCAN relaxation, 6 runs (79 to 81 atoms): 33 to 134 s each on 16 vCPUs (AMD EPYC, Intel Xeon).", "r²SCAN single point, 6 runs (79 to 81 atoms): 6 to 14 s each on 16 vCPUs (AMD EPYC, Intel Xeon).", "HSE06 single point, 6 runs (79 to 81 atoms): 11 to 35 s each on 16 vCPUs (AMD EPYC, Intel Xeon)."]}